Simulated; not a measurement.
{"material": "F-43m ZnTe(110) on Fm-3m HfO₂(110)", "family": "junctions of semiconductors and insulators", "design": {"substrate": "HfO2 Fm-3m", "film": "ZnTe", "fit": 1}, "method": "One abrupt interface between two stoichiometric slabs in vacuum, at 0 K, with the film strained to the substrate. Indices are on the axes of each space group's standard setting. Each crystal was relaxed beforehand in r²SCAN+rVV10 in VASP. The learned potential PET-MAD ranked its faces and endings, and with D3 chose the arrangement, and but for magnetic metals and some other magnets set the film's thinning and inner displacements and each slab's far face, which DFT holds as they are. r²SCAN+rVV10 in our DFT code (PAW, 480 eV, dipole correction) relaxed up to 6 Å on each side of the interface, and the same atoms of each slab alone, for up to three pairs of endings. The values are those of the pair with the highest work of separation less the cost of its two cuts, which is the potential's less what the bare slabs gain in DFT. Band edges are those of the unstrained bulk crystals in HSE06, plus any spin–orbit shift from r²SCAN in VASP, lined up by the atoms' potentials in each slab's middle, and followed to the interface along any field there.", "check_against_measurements": {"summary": "The valence offsets were compared with published measurements on 103 pairs, whatever face was measured, and the conduction offsets on 40, many of them derived from measured gaps. They were 0.91 and 0.93 eV off (root mean square). Half of the valence offsets were within 0.38 eV, but 19 missed by over 1 eV, and the worst by 3.9 eV. Sorted afterwards, those with a face that is said to be made neutral by a partly filled plane, or with a warning of a field, did no better than predicting no change, and those with a gap of over 6 eV were about 1.2 eV off. The work and the dipole are unchecked. About a fifth of the library was added after this comparison: most of its magnets, ordered alloys and semimetals, every crystal of over 24 atoms, and those with Pr, Nd or a noble gas.", "properties": {"valence offset": {"bar": "missed, with a mean error in a change of 0.92 eV, against a bar of 0.35 and 1.76 for predicting no change", "least_change_taken_as_resolved": "0.95 eV"}, "conduction offset": {"bar": "missed, with a mean error in a change of 0.70 eV, against a bar of 0.35 and 1.42 for predicting no change", "least_change_taken_as_resolved": "0.95 eV"}}}, "known_limit": "Our DFT code often warns that a k-mesh, which is shifted off Γ, lacks the crystal's symmetry. For 107 bulk crystals with that warning, the HSE06 gaps were within 0.1 eV of VASP's. Its effect on the slabs is untested.", "warnings": ["Nothing tests how far the two crystals would react in time, or whether this interface could be grown. Other faces, endings or oxygen contents can give very different values."], "caution": "Some of these results are doubtful; see the notes after them.", "substrate": {"formula": "HfO2", "space_group": "Fm-3m", "lattice_lengths_A": [5.038, 5.038, 5.038], "face": "(110)", "cells_in_the_ending": 1, "outer_planes_before_relaxing": "HfO₂, HfO₂ at 1.8 Å", "on_the_relaxed_bare_face": "each element's outermost atom lies at a depth of 0.0 Å for O and 0.3 Å for Hf", "hse06_gap_eV": 5.43, "r2scan_rvv10_gap_without_spin_orbit_coupling_eV": 4.29, "spin_orbit_coupling_included": true, "bare_ionisation_energy_eV": 6.61, "bare_electron_affinity_eV": 1.18}, "film": {"formula": "ZnTe", "space_group": "F-43m", "lattice_lengths_A": [6.085, 6.085, 6.085], "face": "(110)", "cells_in_the_ending": 1, "outer_planes_before_relaxing": "ZnTe, ZnTe at 2.2 Å", "on_the_relaxed_bare_face": "each element's outermost atom lies at a depth of 0.0 Å for Te and 0.7 Å for Zn", "note": "The lattice lengths are the unstrained crystal's, and the bare levels the strained film's.", "hse06_gap_eV": 2.03, "r2scan_rvv10_gap_without_spin_orbit_coupling_eV": 1.83, "spin_orbit_coupling_included": true, "bare_ionisation_energy_eV": 5.38, "bare_electron_affinity_eV": 3.34}, "fit": "2 cells of ZnTe(110) on 3 of HfO₂(110), with [001] along [1-1-2], in 53.8 Å² and 135 atoms; the film is strained by +1.4% and +1.4% in the plane and −0.8% along its normal", "values": {"valence_offset_eV": 2.69, "conduction_offset_eV": -0.71, "work_of_separation_J_per_m2": 0.79, "shortest_distance_across_A": 1.85, "interface_dipole_eV": 1.45, "alignment": "straddling (type I), with the lower conduction edge in ZnTe and the higher valence edge in ZnTe"}, "standard_errors": {}, "definitions": {"valence_offset_eV": "The film's valence edge less the substrate's.", "conduction_offset_eV": "The film's conduction edge less the substrate's.", "work_of_separation_J_per_m2": "The energy to part the interface into two relaxed slabs, with the film still strained.", "shortest_distance_across_A": "The shortest distance between an atom of the substrate and one of the film.", "interface_dipole_eV": "How far joining raises the film's levels against the substrate's, from where a common vacuum level puts them."}, "search": ["the learned potential PET-MAD, with D3's dispersion, relaxed 32 placings, and has a work of separation of 0.86 J/m² for this one", "HfO₂ ends, before relaxing and in one cell of its face, in HfO₂, HfO₂ at 1.8 Å", "ZnTe ends, before relaxing and in one cell of its face, in ZnTe, ZnTe at 2.2 Å"], "other_endings": [], "bonding": "shortest distance across 1.85 Å (Zn–O, the film's atom first); contacts within 1.17 times their covalent radii and 0.7 Å of both atoms' shortest: Zn–O 1.9 per nm² at 1.85 Å, Te–Hf 3.7 per nm² at 3.18 Å", "structure": {"cell_A": [[3.562, 5.038, 0.0], [-7.125, 5.038, 0.0], [0.0, 0.0, 51.2]], "symbols": "Hf O O Hf O O Hf O O Hf O O Hf O O Hf O O Hf O O Hf O O Hf O O Hf O O Hf O O Hf O O Hf O O Hf O O Hf O O Hf O O Hf O O Hf O O Hf O O Hf O O Hf O O Hf O O Hf O O Hf O O Hf O O Hf O O Hf O O Hf O O Hf O O Hf O O Hf O O Hf O O Hf O O Zn Te Zn Te Zn Te Zn Te Zn Te Zn Te Zn Te Zn Te Zn Te Zn Te Zn Te Zn Te Zn Te Zn Te Zn Te Zn Te Zn Te Zn Te", "substrate_atoms": 99, "positions_from_the_learned_potential_A": [[0.0, 5.03, 6.86], [-1.78, 6.25, 6.6], [-5.34, 3.82, 6.6], [-1.78, 7.55, 8.26], [-3.56, 3.76, 8.43], [-3.56, 6.3, 8.43], [-3.56, 5.04, 10.28], [-1.78, 6.3, 10.21], [-5.34, 3.78, 10.21], [-1.78, 7.56, 11.99], [-3.56, 8.82, 11.99], [-0.0, 6.3, 11.99], [-3.56, 5.04, 13.78], [-1.78, 6.3, 13.78], [-1.78, 8.82, 13.78], [-1.78, 7.56, 15.56], [-3.56, 8.82, 15.56], [-3.56, 6.3, 15.56], [-3.56, 5.04, 17.34], [-1.78, 6.3, 17.34], [-1.78, 8.82, 17.34], [-1.78, 7.56, 19.12], [-3.56, 8.82, 19.12], [-3.56, 6.3, 19.12], [-3.6, 5.02, 20.89], [-1.75, 6.15, 20.93], [-1.73, 8.7, 20.86], [-1.75, 7.51, 22.58], [-3.3, 8.98, 22.85], [-3.58, 6.49, 22.6], [-3.36, 5.32, 24.52], [-1.7, 6.6, 24.44], [-3.69, 4.86, 26.29], [-3.56, 5.03, 6.86], [-5.34, 6.25, 6.6], [1.78, 3.82, 6.6], [-5.34, 7.55, 8.26], [-3.56, 8.8, 8.43], [0.0, 1.26, 8.43], [3.56, 5.04, 10.28], [-5.34, 6.3, 10.21], [1.78, 3.78, 10.21], [1.78, 2.52, 11.99], [0.0, 3.78, 11.99], [-3.56, 6.3, 11.99], [-0.0, 0.0, 13.78], [-5.34, 6.3, 13.78], [1.78, 3.78, 13.78], [1.78, 2.52, 15.56], [-0.0, 3.78, 15.56], [-0.0, 1.26, 15.56], [0.0, 0.0, 17.34], [-5.34, 6.3, 17.34], [1.78, 3.78, 17.34], [1.78, 2.52, 19.12], [0.0, 3.78, 19.12], [-0.0, 1.26, 19.12], [3.55, 5.03, 20.86], [-5.4, 6.16, 20.93], [1.86, 3.61, 21.01], [1.71, 2.47, 22.82], [-0.04, 3.94, 22.63], [-0.15, 1.44, 22.68], [-0.19, 0.15, 24.35], [-5.42, 6.0, 24.38], [1.7, 3.86, 24.38], [-3.56, 10.07, 6.86], [1.78, 6.25, 6.6], [-1.78, 3.82, 6.6], [-1.78, 2.52, 8.26], [0.0, 3.76, 8.43], [0.0, 6.3, 8.43], [-0.0, 5.04, 10.28], [-1.78, 1.26, 10.21], [-1.78, 3.78, 10.21], [-1.78, 2.52, 11.99], [-3.56, 3.78, 11.99], [-0.0, 1.26, 11.99], [0.0, 5.04, 13.78], [-1.78, 1.26, 13.78], [-1.78, 3.78, 13.78], [-1.78, 2.52, 15.56], [-3.56, 3.78, 15.56], [0.0, 6.3, 15.56], [-0.0, 5.04, 17.34], [-1.78, 1.26, 17.34], [-1.78, 3.78, 17.34], [-1.78, 2.52, 19.12], [-3.56, 3.78, 19.12], [0.0, 6.3, 19.12], [0.09, 5.03, 20.84], [1.8, 6.08, 20.73], [-1.95, 3.6, 21.0], [-1.82, 2.77, 22.95], [-3.75, 3.91, 22.98], [0.12, 6.43, 22.61], [0.04, 5.21, 24.28], [-1.79, 1.36, 24.6], [-1.66, 4.04, 24.51], [-1.1, 0.87, 43.89], [-0.01, 6.18, 44.6], [-0.82, 5.04, 42.37], [0.08, 2.53, 42.29], [-0.83, 1.24, 40.15], [0.07, 6.3, 40.19], [-0.82, 5.03, 38.05], [0.09, 2.53, 38.05], [-0.82, 1.25, 35.91], [0.09, 6.3, 35.91], [-0.82, 5.03, 33.78], [0.09, 2.53, 33.78], [-0.81, 1.22, 31.66], [0.09, 6.3, 31.65], [-0.89, 5.01, 29.52], [0.09, 2.54, 29.53], [-1.07, 0.87, 27.92], [0.0, 6.16, 27.37], [-4.66, 3.39, 43.89], [-3.58, 8.7, 44.6], [-4.38, 7.56, 42.37], [-3.48, 5.05, 42.29], [-4.39, 3.76, 40.15], [-3.49, 8.81, 40.19], [-4.38, 7.55, 38.05], [-3.48, 5.05, 38.05], [-4.38, 3.77, 35.91], [-3.48, 8.82, 35.91], [-4.38, 7.55, 33.78], [-3.48, 5.05, 33.78], [-4.42, 3.75, 31.69], [-3.51, 8.79, 31.59], [-4.37, 7.5, 29.36], [-3.5, 5.02, 29.62], [-4.33, 3.66, 27.52], [-3.41, 8.79, 27.18]], "relaxed_positions_A": [[0.0, 5.03, 6.86], [-1.78, 6.25, 6.6], [-5.34, 3.82, 6.6], [-1.78, 7.55, 8.26], [-3.56, 3.76, 8.43], [-3.56, 6.3, 8.43], [-3.56, 5.04, 10.28], [-1.78, 6.3, 10.21], [-5.34, 3.78, 10.21], [-1.78, 7.56, 11.99], [-3.56, 8.82, 11.99], [0.0, 6.3, 11.99], [-3.56, 5.04, 13.78], [-1.78, 6.3, 13.78], [-1.78, 8.82, 13.78], [-1.78, 7.56, 15.56], [-3.56, 8.82, 15.56], [-3.56, 6.3, 15.56], [-3.56, 5.04, 17.34], [-1.78, 6.3, 17.34], [-1.78, 8.82, 17.34], [-1.78, 7.56, 19.12], [-3.56, 8.82, 19.12], [-3.56, 6.3, 19.12], [-3.6, 5.02, 20.92], [-1.75, 6.13, 20.93], [-1.73, 8.68, 20.86], [-1.75, 7.51, 22.58], [-3.27, 9.0, 22.85], [-3.58, 6.52, 22.58], [-3.36, 5.34, 24.53], [-1.69, 6.62, 24.43], [-3.72, 4.82, 26.27], [-3.56, 5.03, 6.86], [-5.34, 6.25, 6.6], [1.78, 3.82, 6.6], [-5.34, 7.55, 8.26], [-3.56, 8.8, 8.43], [0.0, 1.26, 8.43], [3.56, 5.04, 10.28], [-5.34, 6.3, 10.21], [1.78, 3.78, 10.21], [1.78, 2.52, 11.99], [0.0, 3.78, 11.99], [-3.56, 6.3, 11.99], [0.0, 0.0, 13.78], [-5.34, 6.3, 13.78], [1.78, 3.78, 13.78], [1.78, 2.52, 15.56], [0.0, 3.78, 15.56], [0.0, 1.26, 15.56], [0.0, 0.0, 17.34], [-5.34, 6.3, 17.34], [1.78, 3.78, 17.34], [1.78, 2.52, 19.12], [0.0, 3.78, 19.12], [0.0, 1.26, 19.12], [3.55, 5.02, 20.88], [-5.4, 6.13, 20.93], [1.86, 3.58, 21.01], [1.69, 2.46, 22.82], [-0.05, 3.94, 22.64], [-0.16, 1.44, 22.66], [-0.19, 0.16, 24.35], [-5.43, 6.02, 24.37], [1.71, 3.88, 24.35], [-3.56, 10.07, 6.86], [1.78, 6.25, 6.6], [-1.78, 3.82, 6.6], [-1.78, 2.52, 8.26], [0.0, 3.76, 8.43], [0.0, 6.3, 8.43], [-0.0, 5.04, 10.28], [-1.78, 1.26, 10.21], [-1.78, 3.78, 10.21], [-1.78, 2.52, 11.99], [-3.56, 3.78, 11.99], [0.0, 1.26, 11.99], [0.0, 5.04, 13.78], [-1.78, 1.26, 13.78], [-1.78, 3.78, 13.78], [-1.78, 2.52, 15.56], [-3.56, 3.78, 15.56], [0.0, 6.3, 15.56], [0.0, 5.04, 17.34], [-1.78, 1.26, 17.34], [-1.78, 3.78, 17.34], [-1.78, 2.52, 19.12], [-3.56, 3.78, 19.12], [0.0, 6.3, 19.12], [0.09, 5.02, 20.85], [1.8, 6.05, 20.71], [-1.95, 3.58, 20.99], [-1.82, 2.78, 22.97], [-3.74, 3.94, 22.97], [0.13, 6.44, 22.6], [0.04, 5.23, 24.29], [-1.78, 1.39, 24.6], [-1.65, 4.06, 24.51], [-1.12, 0.85, 43.9], [-0.04, 6.16, 44.61], [-0.84, 5.01, 42.38], [0.06, 2.51, 42.3], [-0.85, 1.22, 40.16], [0.05, 6.27, 40.2], [-0.84, 5.0, 38.05], [0.06, 2.5, 38.05], [-0.84, 1.23, 35.92], [0.06, 6.28, 35.92], [-0.84, 5.0, 33.78], [0.06, 2.5, 33.79], [-0.83, 1.21, 31.67], [0.07, 6.27, 31.64], [-0.9, 4.99, 29.52], [0.08, 2.51, 29.53], [-1.1, 0.89, 27.91], [-0.03, 6.14, 27.34], [-4.68, 3.36, 43.9], [-3.6, 8.67, 44.61], [-4.41, 7.53, 42.38], [-3.51, 5.03, 42.3], [-4.41, 3.74, 40.16], [-3.51, 8.79, 40.2], [-4.4, 7.52, 38.05], [-3.5, 5.02, 38.05], [-4.4, 3.74, 35.92], [-3.5, 8.8, 35.92], [-4.4, 7.52, 33.78], [-3.5, 5.02, 33.79], [-4.44, 3.72, 31.7], [-3.53, 8.77, 31.6], [-4.39, 7.48, 29.4], [-3.52, 5.0, 29.62], [-4.4, 3.66, 27.54], [-3.47, 8.78, 27.16]], "largest_force_eV_per_A": 0.066}, "notes_on_the_results": {"warnings": ["The joined cell has rearranged, moving an atom of O in HfO₂ by 2.6 Å, and another search could end elsewhere.", "The crystals have begun to react or mix, and the values include that. These atoms have lost at least half of their shortest bonds to their own crystal, and are bonded to the other: 1 O of HfO₂ (from Hf to Zn)."]}, "run_times": ["structure search with the learned potential PET-MAD and D3 (135 atoms): 358 s on 16 vCPUs (Intel Xeon).", "r²SCAN+rVV10 potentials and edges of a bulk crystal in our DFT code, 2 runs (2 to 3 atoms): 4 to 7 s each on 16 vCPUs (AMD EPYC, Intel Xeon).", "HSE06 band edges of a bulk crystal in our DFT code, 2 runs (2 to 3 atoms): 8 to 26 s each on 16 vCPUs (Intel Xeon).", "r²SCAN+rVV10 relaxation of a slab in our DFT code, 3 runs (36 to 135 atoms): 29 to 577 s each on 16 vCPUs (AMD EPYC, Intel Xeon).", "r²SCAN+rVV10 single point of a slab in our DFT code, 3 runs (36 to 135 atoms): 36 to 274 s each on 16 vCPUs (AMD EPYC, Intel Xeon)."]}